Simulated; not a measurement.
{"formula": "Y2Pt4Ga5", "space_group": "Fmmm", "property": "plasma frequency and Fermi velocity", "method": {"name": "r²SCAN", "program": "The DFT code and BoltzTraP2 26.3.1", "known_error": "In our tests on 28 metals, its plasma frequencies missed the measured ones by 13% in the median and were mostly too high, most of all in the magnets Fe and FeSn, at 1.7 and 2.6 times the measured."}, "notes": ["BoltzTraP2 interpolated the bands from 1240 irreducible k-points. The sums over the Fermi surface are at 300 K, without spin–orbit coupling. The plasma frequency is Drude's, unscreened. All electrons are taken to have one mean free path λ, which isn't calculated. Correlations that make electrons heavier are left out."], "structure": {"cell": {"a": 5.367, "b": 9.152, "c": 16.286}, "sites": [["Y", "8i", 0, 0, 0.3727], ["Pt", "16m", 0, 0.158, 0.1309], ["Ga", "4a", 0, 0, 0], ["Ga", "8e", 0.25, 0.25, 0], ["Ga", "8f", 0.25, 0.25, 0.25]], "relaxed_in": "r²SCAN", "starting_structure": "a guess, made by putting other elements into a known structure and scaling its cell"}, "values": {"plasma_frequency_eV": 3.46, "rms_fermi_velocity_1e5_m_per_s": 5.75, "resistivity_times_mean_free_path_1e-16_ohm_m2": 25.2, "lowest_plasma_frequency_eV": 2.95, "highest_plasma_frequency_eV": 3.95, "resistivity_times_mean_free_path_along_best_axis_1e-16_ohm_m2": 21.2, "resistivity_times_mean_free_path_along_worst_axis_1e-16_ohm_m2": 31.9}, "ground_state": {"method": "r²SCAN", "program": "dft", "energy_above_hull_meV_per_atom": 73, "magnetic_order": "none"}, "notes_on_the_results": {"notes": ["The plasma frequency is 3.95 eV along a, 3.41 along b and 2.95 along c, with a root mean square of 3.46. On their own k-mesh, these sums have 0.25 states per eV and atom at the Fermi level.", "The resistivity times λ is 21.2 × 10⁻¹⁶ Ω m² along a, 24.7 along b and 31.9 along c, with a harmonic mean of 25.2."]}, "run_times": {"this_property": ["r²SCAN single point with band energies, 7 runs (11 atoms, 240 k-points): from 8 s (bands at 72 k-points) to 45 s (bands at 1,240 k-points) on 16 vCPUs (AMD EPYC), summing to 2.9 min.", "BoltzTraP2, band interpolation and Boltzmann transport, 4 runs (11 atoms, 5 bands): from 7 s (72 irreducible k-points) to 13 s (1,240 irreducible k-points) on 4 vCPUs (AMD EPYC), summing to 35 s.", "Together these used 48 vCPU-minutes."]}}